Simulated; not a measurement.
{"material": "Pm-3m TmTl(110) on Ia-3 Dy₂O₃(110)", "family": "metals on semiconductors and insulators", "design": {"substrate": "Dy2O3", "film": "TmTl", "fit": 1}, "method": "One abrupt interface between two stoichiometric slabs in vacuum, at 0 K, with the film strained to the substrate. Indices are on the axes of each space group's standard setting. Each crystal was relaxed beforehand in r²SCAN+rVV10 in VASP. The learned potential PET-MAD ranked its faces and endings, and with D3 chose the arrangement, and but for magnetic metals and some other magnets set the film's thinning and inner displacements and each slab's far face, which DFT holds as they are. r²SCAN+rVV10 in our DFT code (PAW, 480 eV, dipole correction) relaxed up to 6 Å on each side of the interface, and the same atoms of each slab alone, for up to three pairs of endings. The values are those of the pair with the highest work of separation less the cost of its two cuts, which is the potential's less what the bare slabs gain in DFT. Band edges are those of the unstrained bulk crystals in HSE06, plus any spin–orbit shift from r²SCAN in VASP, lined up by the atoms' potentials in each slab's middle, and followed to the interface along any field there.", "check_against_measurements": {"summary": "The barriers were compared with published measurements on 249 pairs, whatever face was measured and with a pair's two barriers related by its measured gap, and were 0.45 eV off for electrons and 0.53 for holes (root mean square), with the largest misses on wide gaps. Their differences between two substrates under one metal beat predicting none, though for electrons only narrowly without the gaps of over 5 eV, but those between two metals on one substrate didn't: they were 0.44 eV off against 0.38, though 70% of those measured at 0.2 eV or more had the right sign. The works were compared with those of 62 pairs, mostly from liquid drops on ceramics or glass and then raised by 28% (the median by which the solid metals' calculated surface energies exceed their liquids' measured surface tensions), and were 0.76 J/m² too high on average, most of all on nitrides, SiC and diamond, and their differences were worse than predicting none (1.04 against 0.54 J/m²). The dipole is unchecked. Where two metals' barriers were calculated to differ by 0.65 eV or more, the measured difference was typically a third of that, so a ranking of metals is the calculation's, and may not hold in real contacts. The 25 electron barriers that were calculated at 0.6 eV or less, with 1.5 eV or more for holes, were 0.5 eV too low on average. About a fifth of the library was added after this comparison: most of its magnets, ordered alloys and semimetals, every crystal of over 24 atoms, and those with Pr, Nd or a noble gas. Eleven electron barriers with those metals, seven of them Cr's, were then 0.77 eV off, or 0.43 without Cr on BN, which was 2.2 eV too low. Three more were stopped unfinished.", "properties": {"electron barrier": {"bar": "missed, with an error in a change of substrate of 0.63 eV, against a bar of 0.40 and 1.31 for predicting no change", "least_change_taken_as_resolved": "0.65 eV"}, "hole barrier": {"bar": "missed, with an error in a change of substrate of 0.80 eV, against a bar of 0.40 and 1.71 for predicting no change", "least_change_taken_as_resolved": "0.8 eV"}}, "failed": {"a barrier's change between two metals on one substrate": "an error of 0.44 eV, against a bar of 0.40 and 0.38 for predicting no change", "work of separation": "an error in a change of 1.04 J/m², against a bar of 0.45 and 0.54 for predicting no change"}}, "known_limit": "Against measurements of liquid metals on crystals with a gap, this method's works of separation did worse than predicting no change. They are those of ideal, clean faces, and can be many times the measured ones, above all on diamond, SiC and nitrides. Where our DFT code holds a lanthanide's 4f shell in the core, it uses pslibrary's PAW files with an added f projector. That projector was set by agreement with VASP, so a repeat in VASP isn't wholly independent.", "warnings": ["The 4f electrons of Dy and Tm are held in the core, as for a trivalent atom, by pslibrary's PAW files with an added f projector that was set by agreement with VASP.", "Only those faces of Dy₂O₃ that have small cells were tried, so it may have one of lower energy.", "Nothing tests whether the two crystals would react, or whether this interface could be grown. Other faces, endings or oxygen contents can give very different values."], "caution": "Some of these results are doubtful; see the notes after them.", "substrate": {"formula": "Dy2O3", "space_group": "Ia-3", "lattice_lengths_A": [10.57, 10.57, 10.57], "face": "(110)", "cells_in_the_ending": 1, "outer_planes_before_relaxing": "Dy₃O₃, DyO₃ at 0.4 Å, DyO₃ at 1.9 Å, Dy₃O₂ at 2.2 Å", "hse06_gap_eV": 5.49, "r2scan_rvv10_gap_without_spin_orbit_coupling_eV": 4.43, "spin_orbit_coupling_included": true, "bare_ionisation_energy_eV": 5.86, "bare_electron_affinity_eV": 0.37}, "film": {"formula": "TmTl", "space_group": "Pm-3m", "lattice_lengths_A": [3.707, 3.707, 3.707], "face": "(110)", "cells_in_the_ending": 1, "outer_planes_before_relaxing": "TmTl, TmTl at 2.6 Å", "note": "The lattice lengths are the unstrained crystal's, and the bare levels the strained film's.", "bare_work_function_eV": 3.89}, "fit": "4 cells of TmTl(110) on 1 of Dy₂O₃(110), with [1-1-2] along [1-1-1], in 79.0 Å² and 140 atoms; the film is strained by +0.8% and +0.8% in the plane and −0.7% along its normal", "values": {"electron_barrier_eV": 0.6, "hole_barrier_eV": 4.89, "work_of_separation_J_per_m2": 2.16, "shortest_distance_across_A": 2.13, "interface_dipole_eV": 2.92}, "standard_errors": {"work_of_separation_J_per_m2": 0.01, "interface_dipole_eV": 0.11, "shortest_distance_across_A": 0.01}, "definitions": {"electron_barrier_eV": "The substrate's conduction edge less the Fermi level.", "hole_barrier_eV": "The Fermi level less the substrate's valence edge.", "work_of_separation_J_per_m2": "The energy to part the interface into two relaxed slabs, with the film still strained.", "shortest_distance_across_A": "The shortest distance between an atom of the substrate and one of the film.", "interface_dipole_eV": "How far joining raises the film's levels against the substrate's, from where a common vacuum level puts them.", "standard_errors": "Rough allowances for tied endings, a field in a slab, charge in r²SCAN's bands or a semimetal's gap on the k-mesh. They aren't statistical, and leave out the method's own error."}, "search": ["the learned potential PET-MAD, with D3's dispersion, relaxed 32 placings of 2 pairs of endings, and has a work of separation of 2.16 J/m² for this one", "Dy₂O₃ ends, before relaxing and in one cell of its face, in Dy₃O₃, DyO₃ at 0.4 Å, DyO₃ at 1.9 Å, Dy₃O₂ at 2.2 Å", "TmTl ends, before relaxing and in one cell of its face, in TmTl, TmTl at 2.6 Å", "the potential has no spin, and was given Y in place of Dy and Y in place of Tm"], "other_endings": ["in the same DFT with Dy₂O₃ ending in DyO₃, Dy₃O₂ at 0.4 Å, O at 0.6 Å, Dy₃O₃ at 2.1 Å, which ranks 0.03 J/m² behind: electron barrier 0.61 eV, hole barrier 4.88 eV, dipole +2.71 eV and work of separation 2.13 J/m² (its joined cell's furthest atom, of Tm, moved 1.08 Å; less sure, for a field in a slab)", "another pair of endings ties with the first, in this ranking or in the potential's alone, so its values could have come first"], "bonding": "shortest distance across 2.13 Å (Tm–O, the film's atom first); contacts within 1.17 times their covalent radii and 0.7 Å of both atoms' shortest: Tm–O 7.6 per nm² at 2.13–2.23 Å, Tl–Dy 5.1 per nm² at 2.93–3.08 Å", "structure": {"cell_A": [[9.154, 0.0, 0.0], [-3.051, 8.63, 0.0], [0.0, 0.0, 44.8]], "symbols": "O Dy O O Dy Dy O O Dy O Dy O O O Dy Dy O O O Dy O Dy O O Dy Dy O O Dy O Dy O O O Dy Dy O O O Dy O Dy O O Dy Dy O O Dy O Dy O O O Dy Dy O O O Dy O Dy O O Dy Dy O O Dy O Dy O O O Dy Dy O O O Dy O Dy O O Dy Dy O O Dy O Dy O O O Dy Dy O O O Dy Tm Tl Tm Tl Tm Tl Tm Tl Tm Tl Tm Tl Tm Tl Tm Tl Tm Tl Tm Tl Tm Tl Tm Tl Tm Tl Tm Tl Tm Tl Tm Tl Tm Tl Tm Tl Tm Tl Tm Tl", "substrate_atoms": 100, "positions_from_the_learned_potential_A": [[0.85, 4.25, 7.1], [4.31, 0.21, 7.28], [3.82, 2.33, 7.16], [6.64, 5.92, 7.31], [1.54, 2.22, 7.46], [4.6, 6.52, 7.49], [2.44, 6.97, 7.36], [-0.66, 1.95, 7.67], [-1.24, 4.16, 7.64], [2.26, 0.02, 7.71], [1.72, 5.34, 8.81], [5.24, 7.82, 9.05], [5.24, 0.81, 9.11], [4.03, 5.22, 9.09], [4.4, 2.99, 9.2], [-1.71, 7.25, 9.12], [6.59, 3.38, 9.34], [2.08, 3.1, 9.38], [-0.47, 5.39, 9.34], [7.47, 1.25, 9.45], [-0.73, 8.53, 10.76], [4.37, 6.62, 10.88], [2.05, 6.43, 10.83], [-0.46, 2.31, 11.02], [-1.51, 4.32, 11.1], [1.52, 8.63, 11.11], [6.58, 6.33, 11.16], [4.05, 2.21, 11.33], [1.73, 2.02, 11.33], [6.84, 0.07, 11.42], [-1.33, 7.41, 12.72], [6.58, 3.23, 12.8], [4.05, 5.57, 12.81], [-0.47, 5.25, 12.89], [1.72, 5.67, 12.96], [7.82, 1.36, 12.96], [2.05, 3.46, 13.04], [0.85, 7.83, 13.12], [0.85, 0.8, 13.13], [4.38, 3.38, 13.2], [3.9, 8.62, 14.51], [7.43, 4.45, 14.59], [-2.32, 6.71, 14.6], [3.78, 1.84, 14.74], [4.58, 6.47, 14.83], [1.53, 2.16, 14.83], [-0.73, 2.48, 14.92], [2.32, 6.24, 15.06], [1.72, 8.49, 15.07], [5.25, 4.32, 15.15], [7.82, 0.94, 16.46], [2.2, 3.51, 16.54], [-0.85, 5.11, 16.55], [1.0, 0.86, 16.62], [-1.72, 7.27, 16.7], [4.38, 2.96, 16.7], [0.47, 7.7, 16.78], [5.11, 7.37, 16.86], [5.63, 1.09, 16.87], [1.33, 5.53, 16.94], [5.38, 4.23, 18.25], [1.33, 2.3, 18.33], [8.16, 2.11, 18.34], [2.58, 6.61, 18.48], [4.58, 0.0, 18.57], [-1.53, 4.32, 18.57], [3.53, 2.02, 18.66], [-2.05, 6.52, 18.8], [4.77, 6.33, 18.81], [0.73, 4.4, 18.89], [4.76, 3.09, 20.18], [0.49, 7.55, 20.34], [1.01, 1.25, 20.31], [5.62, 0.93, 20.42], [7.82, 1.34, 20.39], [1.72, 5.67, 20.42], [5.1, 7.77, 20.56], [6.95, 3.5, 20.6], [3.89, 5.11, 20.64], [-1.72, 7.69, 20.63], [0.88, 4.31, 22.05], [4.38, 0.12, 22.11], [3.8, 2.38, 22.13], [6.82, 6.17, 22.23], [1.54, 2.16, 22.31], [4.55, 6.45, 22.31], [2.32, 6.8, 22.46], [8.45, 1.9, 22.52], [-1.33, 4.17, 22.51], [2.2, 0.02, 22.65], [1.67, 5.25, 23.96], [5.22, 7.7, 24.15], [5.17, 0.79, 24.29], [3.98, 5.21, 24.14], [4.42, 3.04, 24.17], [-1.7, 7.3, 24.07], [6.66, 3.34, 24.22], [2.06, 3.01, 24.41], [-0.58, 5.38, 24.33], [7.39, 1.13, 24.24], [7.59, 4.27, 37.6], [-1.57, 7.51, 37.7], [-0.04, 6.43, 34.91], [6.06, 5.36, 34.91], [7.59, 4.27, 32.25], [-1.57, 7.51, 32.25], [-0.11, 6.37, 29.61], [6.03, 5.31, 29.3], [7.58, 4.32, 26.04], [-1.41, 7.8, 27.06], [1.48, 2.12, 37.6], [1.48, 5.35, 37.7], [3.01, 4.27, 34.91], [-0.04, 3.2, 34.91], [1.48, 2.11, 32.25], [1.48, 5.35, 32.25], [2.95, 4.28, 29.67], [-0.08, 3.15, 29.43], [1.62, 2.41, 26.45], [1.59, 5.68, 27.08], [4.53, 6.43, 37.6], [7.59, 1.04, 37.7], [6.06, 8.59, 34.91], [3.01, 7.52, 34.91], [4.54, 6.43, 32.25], [7.59, 1.03, 32.25], [6.03, 8.48, 29.66], [2.98, 7.47, 29.38], [4.55, 6.42, 25.92], [7.83, 1.2, 27.19], [1.48, 8.59, 37.6], [4.54, 3.19, 37.7], [6.06, 2.12, 34.91], [3.01, 1.04, 34.91], [1.48, 8.58, 32.25], [4.54, 3.19, 32.25], [6.06, 2.06, 29.69], [2.99, 1.01, 29.45], [4.7, 0.17, 26.39], [4.6, 3.28, 27.25]], "relaxed_positions_A": [[0.85, 4.25, 7.1], [4.31, 0.21, 7.28], [3.82, 2.33, 7.16], [6.64, 5.92, 7.31], [1.54, 2.22, 7.46], [4.6, 6.52, 7.49], [2.44, 6.97, 7.36], [-0.66, 1.95, 7.67], [-1.24, 4.16, 7.64], [2.26, 0.02, 7.71], [1.72, 5.34, 8.81], [5.24, 7.82, 9.05], [5.24, 0.81, 9.11], [4.03, 5.22, 9.09], [4.4, 2.99, 9.2], [-1.71, 7.25, 9.12], [6.59, 3.38, 9.34], [2.08, 3.1, 9.38], [-0.47, 5.39, 9.34], [7.47, 1.25, 9.45], [-0.73, 8.53, 10.76], [4.37, 6.62, 10.88], [2.05, 6.43, 10.83], [-0.46, 2.31, 11.02], [-1.51, 4.32, 11.1], [1.52, 8.63, 11.11], [6.58, 6.33, 11.16], [4.05, 2.21, 11.33], [1.73, 2.02, 11.33], [6.84, 0.07, 11.42], [-1.33, 7.41, 12.72], [6.58, 3.23, 12.8], [4.05, 5.57, 12.81], [-0.47, 5.25, 12.89], [1.72, 5.67, 12.96], [7.82, 1.36, 12.96], [2.05, 3.46, 13.04], [0.85, 7.83, 13.12], [0.85, 0.8, 13.13], [4.38, 3.38, 13.2], [3.9, 8.62, 14.51], [7.43, 4.45, 14.59], [-2.32, 6.71, 14.6], [3.78, 1.84, 14.74], [4.58, 6.47, 14.83], [1.53, 2.16, 14.83], [-0.73, 2.48, 14.92], [2.32, 6.24, 15.06], [1.72, 8.49, 15.07], [5.25, 4.32, 15.15], [7.82, 0.94, 16.46], [2.2, 3.51, 16.54], [-0.85, 5.11, 16.55], [1.0, 0.86, 16.62], [-1.72, 7.27, 16.7], [4.38, 2.96, 16.7], [0.47, 7.7, 16.78], [5.11, 7.37, 16.86], [5.63, 1.09, 16.87], [1.33, 5.53, 16.94], [5.38, 4.23, 18.25], [1.33, 2.3, 18.33], [8.16, 2.11, 18.34], [2.58, 6.61, 18.48], [4.58, 0.0, 18.57], [-1.53, 4.32, 18.57], [3.53, 2.02, 18.66], [-2.05, 6.52, 18.8], [4.77, 6.33, 18.81], [0.73, 4.4, 18.89], [4.77, 3.09, 20.2], [0.48, 7.56, 20.3], [1.01, 1.26, 20.29], [5.62, 0.92, 20.39], [7.82, 1.34, 20.41], [1.72, 5.68, 20.44], [5.1, 7.77, 20.51], [6.95, 3.5, 20.57], [3.89, 5.11, 20.6], [-1.72, 7.7, 20.65], [0.88, 4.3, 22.03], [4.39, 0.14, 22.13], [3.8, 2.38, 22.11], [6.82, 6.16, 22.18], [1.55, 2.15, 22.34], [4.54, 6.45, 22.31], [2.3, 6.79, 22.41], [8.45, 1.89, 22.49], [-1.32, 4.16, 22.51], [2.2, 0.0, 22.62], [1.67, 5.23, 23.97], [5.23, 7.67, 24.1], [5.14, 0.8, 24.27], [3.96, 5.22, 24.09], [4.43, 3.04, 24.19], [-1.72, 7.28, 24.06], [6.68, 3.32, 24.18], [2.07, 3.01, 24.39], [-0.6, 5.38, 24.29], [7.35, 1.1, 24.22], [7.59, 4.3, 37.43], [-1.56, 7.53, 37.53], [-0.03, 6.46, 34.74], [6.07, 5.38, 34.74], [7.59, 4.29, 32.08], [-1.56, 7.53, 32.08], [-0.1, 6.42, 29.49], [6.04, 5.33, 29.33], [7.57, 4.34, 25.95], [-1.35, 7.86, 27.0], [1.49, 2.14, 37.43], [1.49, 5.38, 37.53], [3.02, 4.3, 34.74], [-0.03, 3.23, 34.74], [1.49, 2.14, 32.08], [1.49, 5.37, 32.08], [2.96, 4.33, 29.53], [-0.05, 3.2, 29.37], [1.64, 2.46, 26.4], [1.58, 5.69, 27.01], [4.54, 6.46, 37.43], [7.59, 1.06, 37.53], [6.07, 8.61, 34.74], [3.02, 7.54, 34.74], [4.54, 6.45, 32.08], [7.59, 1.06, 32.08], [6.07, 8.52, 29.53], [3.0, 7.5, 29.35], [4.57, 6.42, 25.83], [7.85, 1.19, 27.1], [1.49, 8.62, 37.43], [4.54, 3.22, 37.53], [6.07, 2.14, 34.74], [3.02, 1.07, 34.74], [1.49, 8.61, 32.08], [4.54, 3.22, 32.08], [6.11, 2.09, 29.54], [3.02, 1.07, 29.4], [4.73, 0.2, 26.35], [4.63, 3.35, 27.18]], "largest_force_eV_per_A": 0.052}, "notes_on_the_results": {"warnings": ["The slab of Dy₂O₃ carries a field, by which its levels are put 0.20 eV lower at the interface than in its middle. The values are less sure for that."]}, "run_times": ["structure search with the learned potential PET-MAD and D3 (140 atoms): 291 s on 16 vCPUs (AMD EPYC).", "r²SCAN+rVV10 potentials and edges of a bulk crystal in our DFT code (40 atoms): 9 s on 16 vCPUs (AMD EPYC).", "HSE06 band edges of a bulk crystal in our DFT code (40 atoms): 116 s on 60 vCPUs (AMD EPYC).", "r²SCAN+rVV10 relaxation of a slab in our DFT code, 5 runs (40 to 140 atoms): 68 to 599 s each on 16 vCPUs (AMD EPYC, Intel Xeon).", "r²SCAN+rVV10 single point of a slab in our DFT code, 5 runs (40 to 140 atoms): 78 to 441 s each on 16 vCPUs (AMD EPYC, Intel Xeon)."]}